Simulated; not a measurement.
{"material": "Pnma SrSnO₃(010) on P2₁/c Ca₃WO₆(001)", "family": "junctions of semiconductors and insulators", "design": {"substrate": "Ca3WO6", "film": "SrSnO3", "fit": 1}, "method": "One abrupt interface between two stoichiometric slabs in vacuum, at 0 K, with the film strained to the substrate. Indices are on the axes of each space group's standard setting. Each crystal was relaxed beforehand in r²SCAN+rVV10 in VASP. The learned potential PET-MAD ranked its faces and endings, and with D3 chose the arrangement, and but for magnetic metals and some other magnets set the film's thinning and inner displacements and each slab's far face, which DFT holds as they are. r²SCAN+rVV10 in our DFT code (PAW, 480 eV, dipole correction) relaxed up to 6 Å on each side of the interface, and the same atoms of each slab alone, for up to three pairs of endings. The values are those of the pair with the highest work of separation less the cost of its two cuts, which is the potential's less what the bare slabs gain in DFT. Band edges are those of the unstrained bulk crystals in HSE06, plus any spin–orbit shift from r²SCAN in VASP, lined up by the atoms' potentials in each slab's middle, and followed to the interface along any field there.", "check_against_measurements": {"summary": "The valence offsets were compared with published measurements on 103 pairs, whatever face was measured, and the conduction offsets on 40, many of them derived from measured gaps. They were 0.91 and 0.93 eV off (root mean square). Half of the valence offsets were within 0.38 eV, but 19 missed by over 1 eV, and the worst by 3.9 eV. Sorted afterwards, those with a face that is said to be made neutral by a partly filled plane, or with a warning of a field, did no better than predicting no change, and those with a gap of over 6 eV were about 1.2 eV off. The work and the dipole are unchecked. About a fifth of the library was added after this comparison: most of its magnets, ordered alloys and semimetals, every crystal of over 24 atoms, and those with Pr, Nd or a noble gas.", "properties": {"valence offset": {"bar": "missed, with a mean error in a change of 0.92 eV, against a bar of 0.35 and 1.76 for predicting no change", "least_change_taken_as_resolved": "0.95 eV"}, "conduction offset": {"bar": "missed, with a mean error in a change of 0.70 eV, against a bar of 0.35 and 1.42 for predicting no change", "least_change_taken_as_resolved": "0.95 eV"}}}, "warnings": ["Nothing tests how far the two crystals would react in time, or whether this interface could be grown. Other faces, endings or oxygen contents can give very different values."], "substrate": {"formula": "Ca3WO6", "space_group": "P2_1/c", "lattice_lengths_A": [5.518, 5.811, 9.664], "face": "(001)", "cells_in_the_ending": 1, "outer_planes_before_relaxing": "Ca₂O, O at 0.4 Å, O₂ at 1.7 Å, CaW at 2.2 Å", "on_the_relaxed_bare_face": "each element's outermost atom lies at a depth of 0.0 Å for O, 0.3 Å for Ca and 2.1 Å for W", "hse06_gap_eV": 4.62, "r2scan_rvv10_gap_without_spin_orbit_coupling_eV": 3.63, "spin_orbit_coupling_included": true, "bare_ionisation_energy_eV": 6.13, "bare_electron_affinity_eV": 1.51}, "film": {"formula": "SrSnO3", "space_group": "Pnma", "lattice_lengths_A": [5.719, 8.081, 5.718], "face": "(010)", "cells_in_the_ending": 1, "outer_planes_before_relaxing": "Sn₂O₂, O₂ at 0.6 Å, Sr₂O₂ at 2.3 Å", "on_the_relaxed_bare_face": "each element's outermost atom lies at a depth of 0.0 Å for O, 0.3 Å for Sn and 2.2 Å for Sr", "note": "The lattice lengths are the unstrained crystal's, and the bare levels the strained film's.", "hse06_gap_eV": 3.57, "r2scan_rvv10_gap_without_spin_orbit_coupling_eV": 2.65, "spin_orbit_coupling_included": true, "bare_ionisation_energy_eV": 7.14, "bare_electron_affinity_eV": 3.57}, "fit": "1 cell of SrSnO₃(010) on 1 of Ca₃WO₆(001), with [001] along [100], in 32.1 Å² and 100 atoms; the film is strained by +1.6% and −3.5% in the plane and +1.1% along its normal", "values": {"valence_offset_eV": 0.14, "conduction_offset_eV": -0.91, "work_of_separation_J_per_m2": 3.15, "shortest_distance_across_A": 1.98, "interface_dipole_eV": 1.15, "alignment": "between types I and II, as the two valence edges are nearly level"}, "standard_errors": {}, "definitions": {"valence_offset_eV": "The film's valence edge less the substrate's.", "conduction_offset_eV": "The film's conduction edge less the substrate's.", "work_of_separation_J_per_m2": "The energy to part the interface into two relaxed slabs, with the film still strained.", "shortest_distance_across_A": "The shortest distance between an atom of the substrate and one of the film.", "interface_dipole_eV": "How far joining raises the film's levels against the substrate's, from where a common vacuum level puts them."}, "search": ["the learned potential PET-MAD, with D3's dispersion, relaxed 64 placings of 4 pairs of endings, and has a work of separation of 3.20 J/m² for this one", "Ca₃WO₆ ends, before relaxing and in one cell of its face, in Ca₂O, O at 0.4 Å, O₂ at 1.7 Å, CaW at 2.2 Å", "SrSnO₃ ends, before relaxing and in one cell of its face, in Sn₂O₂, O₂ at 0.6 Å, Sr₂O₂ at 2.3 Å"], "other_endings": ["in the same DFT with Ca₃WO₆ ending in O₂, CaW at 0.6 Å, O₂ at 1.1 Å, Ca₂O at 2.5 Å and SrSnO₃ ending in Sr₂O₂, Sn₂O₂ at 1.9 Å, O₂ at 2.3 Å, which ranks 0.97 J/m² behind: valence offset +0.09 eV, conduction offset −0.95 eV, dipole −1.69 eV and work of separation 2.18 J/m², with a bare ionisation energy of 6.99 eV for Ca₃WO₆, a bare ionisation energy of 5.21 eV for SrSnO₃ and O–W nearest across (its joined cell's furthest atom, of O, moved 0.21 Å)", "in the same DFT with Ca₃WO₆ ending in O₂, CaW at 0.6 Å, O₂ at 1.1 Å, Ca₂O at 2.5 Å, which ranks 1.02 J/m² behind: valence offset +0.32 eV, conduction offset −0.72 eV, dipole +0.48 eV and work of separation 2.13 J/m², with a bare ionisation energy of 6.99 eV for Ca₃WO₆ and Sn–O nearest across (its joined cell's furthest atom, of O, moved 0.43 Å)"], "bonding": "shortest distance across 1.98 Å (Sn–O, the film's atom first); contacts within 1.17 times their covalent radii and 0.7 Å of both atoms' shortest: Sn–O 6.2 per nm² at 1.98–2.12 Å, O–Ca 18.7 per nm² at 2.40–2.70 Å", "structure": {"cell_A": [[5.518, 0.0, 0.0], [0.0, 5.811, 0.0], [0.0, 0.0, 53.76]], "symbols": "O O Ca W O O O Ca Ca O O O Ca W O O O Ca Ca O O O Ca W O O O Ca Ca O O O Ca W O O O Ca Ca O O O Ca W O O O Ca Ca O Sr Sr O O O O Sn Sn O O Sr Sr O O O O Sn Sn O O Sr Sr O O O O Sn Sn O O Sr Sr O O O O Sn Sn O O Sr Sr O O O O Sn Sn O O", "substrate_atoms": 50, "positions_from_the_learned_potential_A": [[0.95, 4.42, 7.42], [1.64, 1.13, 7.95], [2.79, 3.07, 7.99], [0.29, 5.8, 8.39], [4.19, 4.71, 8.69], [4.6, 1.49, 8.58], [0.9, 5.41, 10.06], [3.06, 0.41, 10.05], [5.45, 3.16, 10.11], [2.24, 2.67, 10.29], [3.8, 4.5, 11.59], [4.4, 1.84, 11.67], [0.09, 5.79, 12.18], [2.84, 2.92, 12.1], [1.28, 3.92, 12.52], [1.94, 1.3, 12.69], [3.49, 3.22, 13.91], [0.18, 2.56, 14.06], [2.75, 5.46, 14.16], [4.96, 0.31, 14.31], [0.99, 4.21, 15.54], [1.65, 1.02, 15.7], [2.83, 2.91, 16.1], [0.07, 0.0, 16.1], [4.02, 4.8, 16.51], [4.67, 1.6, 16.67], [0.7, 5.5, 17.9], [2.91, 0.35, 18.05], [5.49, 3.25, 18.14], [2.18, 2.59, 18.29], [3.73, 4.51, 19.52], [4.38, 1.89, 19.68], [0.05, 0.0, 20.09], [2.81, 2.91, 20.09], [1.24, 3.92, 20.49], [1.89, 1.3, 20.65], [3.45, 3.23, 21.86], [0.13, 2.56, 22.07], [2.69, 5.46, 22.14], [4.9, 0.3, 22.26], [0.93, 4.22, 23.55], [1.58, 1.0, 23.65], [2.8, 2.9, 24.04], [5.5, 0.02, 24.05], [3.93, 4.85, 24.44], [4.67, 1.66, 24.54], [0.54, 5.56, 25.95], [2.81, 0.34, 26.08], [5.49, 3.18, 26.12], [2.19, 2.63, 26.11], [5.47, 2.6, 46.19], [2.77, 5.51, 46.19], [5.26, 0.05, 46.34], [2.99, 2.95, 46.34], [1.08, 4.03, 44.52], [1.65, 1.12, 44.52], [5.51, 5.75, 44.31], [2.74, 2.85, 44.31], [4.4, 1.67, 44.04], [3.84, 4.58, 44.04], [5.45, 3.08, 42.24], [2.79, 0.17, 42.24], [0.32, 5.67, 42.26], [2.41, 2.76, 42.26], [3.9, 4.53, 40.5], [4.35, 1.62, 40.51], [2.74, 2.86, 40.22], [5.5, 5.76, 40.22], [1.58, 1.19, 39.95], [1.14, 4.09, 39.94], [0.04, 2.65, 38.18], [2.68, 5.56, 38.18], [5.16, 0.04, 38.18], [3.08, 2.95, 38.18], [1.14, 4.09, 36.42], [1.59, 1.19, 36.42], [5.5, 5.76, 36.14], [2.74, 2.86, 36.14], [4.35, 1.62, 35.86], [3.9, 4.53, 35.86], [5.45, 3.06, 34.1], [2.8, 0.16, 34.1], [0.33, 5.67, 34.1], [2.4, 2.77, 34.1], [3.89, 4.53, 32.35], [4.35, 1.62, 32.35], [2.75, 2.85, 32.07], [5.5, 5.76, 32.07], [1.59, 1.18, 31.78], [1.14, 4.08, 31.78], [0.05, 2.61, 30.06], [2.68, 5.52, 30.07], [5.12, 0.05, 30.03], [3.12, 2.96, 30.02], [1.09, 4.06, 28.33], [1.65, 1.12, 28.35], [0.01, 5.77, 28.0], [2.73, 2.87, 28.0], [4.41, 1.66, 27.62], [3.89, 4.58, 27.58]], "relaxed_positions_A": [[0.95, 4.42, 7.42], [1.64, 1.13, 7.95], [2.79, 3.07, 7.99], [0.29, 5.8, 8.39], [4.19, 4.71, 8.69], [4.6, 1.49, 8.58], [0.9, 5.41, 10.06], [3.06, 0.41, 10.05], [5.45, 3.16, 10.11], [2.24, 2.67, 10.29], [3.8, 4.5, 11.59], [4.4, 1.84, 11.67], [0.09, 5.79, 12.18], [2.84, 2.92, 12.1], [1.28, 3.92, 12.52], [1.94, 1.3, 12.69], [3.49, 3.22, 13.91], [0.18, 2.56, 14.06], [2.75, 5.46, 14.16], [4.96, 0.31, 14.31], [0.99, 4.21, 15.54], [1.65, 1.02, 15.7], [2.83, 2.91, 16.1], [0.07, 0.0, 16.1], [4.02, 4.8, 16.51], [4.67, 1.6, 16.67], [0.7, 5.5, 17.9], [2.91, 0.35, 18.05], [5.49, 3.25, 18.14], [2.18, 2.59, 18.29], [3.73, 4.51, 19.52], [4.38, 1.89, 19.68], [0.05, 0.0, 20.09], [2.81, 2.91, 20.09], [1.24, 3.92, 20.49], [1.89, 1.3, 20.65], [3.45, 3.23, 21.87], [0.13, 2.57, 22.05], [2.69, 5.46, 22.14], [4.91, 0.31, 22.26], [0.93, 4.22, 23.55], [1.59, 0.98, 23.67], [2.8, 2.9, 24.04], [5.5, 0.01, 24.04], [3.93, 4.84, 24.45], [4.66, 1.64, 24.56], [0.55, 5.55, 25.96], [2.82, 0.34, 26.07], [5.5, 3.19, 26.11], [2.19, 2.62, 26.11], [5.47, 2.6, 46.19], [2.78, 5.51, 46.19], [5.26, 0.05, 46.34], [2.99, 2.95, 46.34], [1.08, 4.02, 44.52], [1.65, 1.12, 44.52], [5.51, 5.75, 44.31], [2.74, 2.85, 44.31], [4.41, 1.67, 44.04], [3.84, 4.58, 44.04], [5.45, 3.08, 42.24], [2.8, 0.17, 42.24], [0.32, 5.66, 42.26], [2.41, 2.76, 42.26], [3.9, 4.53, 40.5], [4.35, 1.62, 40.5], [2.74, 2.85, 40.22], [5.5, 5.76, 40.22], [1.59, 1.18, 39.94], [1.14, 4.09, 39.94], [0.04, 2.65, 38.18], [2.69, 5.55, 38.18], [5.16, 0.04, 38.18], [3.09, 2.94, 38.18], [1.14, 4.09, 36.42], [1.59, 1.18, 36.42], [5.5, 5.76, 36.14], [2.74, 2.85, 36.14], [4.35, 1.62, 35.86], [3.9, 4.53, 35.86], [5.45, 3.06, 34.1], [2.8, 0.16, 34.1], [0.33, 5.67, 34.1], [2.4, 2.76, 34.1], [3.9, 4.52, 32.35], [4.35, 1.62, 32.35], [2.75, 2.85, 32.06], [5.5, 5.75, 32.06], [1.6, 1.17, 31.79], [1.14, 4.07, 31.79], [0.06, 2.61, 30.05], [2.68, 5.52, 30.06], [5.12, 0.05, 30.03], [3.12, 2.96, 30.02], [1.1, 4.07, 28.34], [1.64, 1.13, 28.36], [0.01, 5.77, 27.99], [2.74, 2.87, 28.0], [4.42, 1.67, 27.63], [3.89, 4.58, 27.59]], "largest_force_eV_per_A": 0.034}, "run_times": ["structure search with the learned potential PET-MAD and D3 (100 atoms): 394 s on 16 vCPUs (AMD EPYC).", "r²SCAN+rVV10 potentials and edges of a bulk crystal in our DFT code, 2 runs (20 atoms): 10 to 15 s each on 16 vCPUs (AMD EPYC, Intel Xeon).", "HSE06 band edges of a bulk crystal in our DFT code, 2 runs (20 atoms): 12 to 14 s each on 60 vCPUs (AMD EPYC, Intel Xeon).", "r²SCAN+rVV10 relaxation of a slab in our DFT code, 7 runs (50 to 100 atoms): 42 to 335 s each on 16 vCPUs (AMD EPYC).", "r²SCAN+rVV10 single point of a slab in our DFT code, 7 runs (50 to 100 atoms): 20 to 93 s each on 16 vCPUs (AMD EPYC)."]}